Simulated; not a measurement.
{"formula": "Ti5AlTe2", "space_group": "I4/mcm", "property": "plasma frequency and Fermi velocity", "method": {"name": "r²SCAN", "program": "The DFT code and BoltzTraP2 26.3.1", "known_error": "In our tests on 28 metals, its plasma frequencies missed the measured ones by 13% in the median and were mostly too high, most of all in the magnets Fe and FeSn, at 1.7 and 2.6 times the measured."}, "notes": ["BoltzTraP2 interpolated the bands from 1292 irreducible k-points. The sums over the Fermi surface are at 300 K, without spin–orbit coupling. The plasma frequency is Drude's, unscreened. All electrons are taken to have one mean free path λ, which isn't calculated. Correlations that make electrons heavier are left out.", "These are the figures of the magnetic order that is given, and can change much with that order."], "caution": "The crystal's structure or ground state is in some doubt; see the notes after the results.", "structure": {"cell": {"a": 10.401, "c": 5.234}, "sites": [["Ti", "4b", 0, 0.5, 0.25], ["Ti", "16k", 0.0743, 0.2178, 0], ["Al", "4a", 0, 0, 0.25], ["Te", "8h", 0.1638, 0.6638, 0]], "relaxed_in": "r²SCAN", "starting_structure": "a guess, made by putting other elements into another crystal's structure, and relaxing or resizing it with learned potentials"}, "values": {"plasma_frequency_eV": 2.51, "rms_fermi_velocity_1e5_m_per_s": 2.22, "resistivity_times_mean_free_path_1e-16_ohm_m2": 18.9, "lowest_plasma_frequency_eV": 2.16, "highest_plasma_frequency_eV": 3.09, "resistivity_times_mean_free_path_along_best_axis_1e-16_ohm_m2": 13.8, "resistivity_times_mean_free_path_along_worst_axis_1e-16_ohm_m2": 23.2, "spin_polarisation_of_current_percent": 11}, "ground_state": {"method": "r²SCAN", "program": "dft", "energy_above_hull_meV_per_atom": 30, "magnetic_order": "ferromagnetic", "kind_of_order_is_decided_in_this_method": false}, "notes_on_the_results": {"notes": ["The plasma frequency is 2.16 eV in the ab plane and 3.09 along c, with a root mean square of 2.51.", "The resistivity times λ is 23.2 × 10⁻¹⁶ Ω m² in the ab plane and 13.8 along c, with a harmonic mean of 18.9.", "The mean plasma frequency is 1.87 eV for the majority spin and 1.67 eV for the minority spin, which add in squares. In these sums the two spins have 0.53 and 0.33 states per eV and atom, with root-mean-square velocities of 2.10 and 2.39 × 10⁵ m/s. With one relaxation time, the current's spin polarisation is 11%, in favour of the majority spin.", "The remaining notes are on the crystal's structure and ground state.", "The magnetic order is undecided, since the lowest states are too close to rank with confidence. DFT often gives a metal weak moments that the real one lacks, so this one's may not be real."]}, "run_times": {"this_property": ["r²SCAN single point with band energies, 10 runs (16 atoms, 320 k-points, spin-polarised): from 22 s (bands at 42 k-points) to 92 s (bands at 646 k-points) on 16 vCPUs (AMD EPYC), summing to 9.8 min.", "BoltzTraP2, band interpolation and Boltzmann transport, 5 runs (16 atoms): from 5 s (19 bands, 42 irreducible k-points) to 15 s (20 bands, 1,292 irreducible k-points) on 4 vCPUs (AMD EPYC), summing to 36 s.", "Together these used 2.7 vCPU-hours."]}}